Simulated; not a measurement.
{"reaction": "SnCl4 + HCOOH → Sn(HCOO)Cl3 + HCl", "what": "Protolysis in the gas: the HCOO of HCOOH takes the place of Cl on Sn, and that leaves with its H.", "abbreviations": {"HCOO": "formate"}, "about": "One reaction of two uncharged molecules in the gas. The first is a precursor for atomic layer or chemical vapour deposition, a fragment of one or the product of its earlier exchanges, and the other a co-reactant, etchant, by-product or radical that it may meet. Such reactions run where doses overlap, and are only analogues of those on a surface. The reaction was listed by rule, so the same pair may react faster in another way, and its molecules may never have been made. Each is taken as a monomer, though some, such as BH3 and many of Al's, dimerise. Formulas show which atoms are joined, and no multiple bonds.", "method": {"program": "PySCF 2.15.1, in Gaussian basis sets with density fitting. Elements beyond Kr have scalar-relativistic core potentials, and lighter ones no relativity.", "search": "The learned potential OrbMol-v2 searched each molecule's shapes, conformers and spins. It sought the path from random guesses with the bonds half made, and by drawing the free molecules together, and followed each saddle down on both sides. Isomers of one complex are taken to interconvert freely.", "structures": "The lowest few forms of each molecule and the lowest path's saddles were relaxed in ωB97X-D3(BJ), in def2-TZVP with def2-SVP on C and H. So were that path's intermediates, and the reactants' complex and the deepest one where the potential binds them by over 34 kJ/mol, in one whole spin. That functional also gave the harmonic vibrations (by finite differences), the dipoles, the Mayer bond orders and the Hirshfeld charges, whose free atoms are spherical, spin-restricted Hartree–Fock ones.", "energies": "Single points on those structures in def2-TZVPD, with no counterpoise correction. ωB97M-V is the main method, and each molecule has the spin that is lowest in it. Open shells are unrestricted, and so is a singlet saddle, pair's complex or molecule with a partly filled d shell, where ωB97X-D3(BJ) finds that lower. Those states were tested for stability only in that functional, from which the others start. The d⁰ molecules of Cr, Ru and Os were tested too, unless a doubt says otherwise, but are taken as open shells only where all four functionals prefer that by 8 kJ/mol or more, since exact exchange favours it. Other singlet molecules are restricted and untested. r²SCAN has no exact exchange, and usually puts barriers too low. Spin–orbit coupling is left out, but for the levels of free O, OH and halogen atoms, which are from separate first-order PBE0 runs in our DFT code.", "CCSD(T)": "On restricted Hartree–Fock orbitals with a frozen core, in def2-TZVPP, plus MP2's change on going to def2-QZVPP. It isn't extrapolated to a complete basis. Transition metals' outer s and p shells, and the d shells of Ga to Br and In to I, are correlated in these valence bases with no counterpoise correction, which overbinds their saddles and complexes (by up to 26 kJ/mol, or 39%, in a few tests in MP2).", "thermal_terms": "Ideal gases at 1 bar, of rigid rotors with unscaled harmonic vibrations, each in one conformer. The entropy of modes under about 100 cm⁻¹ is damped by Grimme's formula. All the methods share these terms.", "rates": "Transition-state theory from the free reactants over each saddle, with Eckart's tunnelling. That is in series with their meeting, as hard spheres 5 Å across, and with the products' parting, by detailed balance with such a meeting (or for a single product, with its falling apart at kT/h). They're forward rates, in the limit of high pressure, with any complex in a steady state. An error of 10 kJ/mol changes one eightfold at 300 °C. The shared entropies' error can be tenfold too, and isn't in the spread."}, "known_errors": ["Against measurements on small molecules, ωB97M-V missed three of our five marks. Its reaction enthalpies are off by 7 kJ/mol on average (8%) in 27 cases with no transition metal, which passed, and by 20 (24%) in 14 with one, which missed. Its 16 rates of abstraction are off threefold on average, which passed. Its 12 other rates are off twentyfold, and their changes between like cases by 106%, which missed. The worst are its only two of transition metals: Ti(NMe2)4 with NH3 is ten million times too slow, for no known reason, and Fe(CO)4 with H2, which changes spin, 20,000 times too fast. Its 20 activation energies are off by 7 kJ/mol (42%), which missed. In that order CCSD(T), which lacks that Ti case, is off by 6%, 16%, elevenfold, eightfold and 21%. Four more cases have no calculated rate. Nearly all the rates are of silanes and germanes, and none is of Mo, W, Ru, Rh or Ir, nor of an exchange between centres, a silylation, an addition to an oxo or a transfer of O.", "In 47 random cases with a rate, most of them small, a separate search from other random starts gave one over ten times higher in 1 (2%), by 300,000 times, and over ten times lower in 2.", "DFT refines only the potential's lowest saddle for a stage, unless that fails. "], "molecules": {"SnCl4": {"spin": "singlet", "reacting_bonds": ["Sn–Cl 2.28 Å, order 1.04"], "charges_e": ["Sn +0.56"], "dipole_D": 0.02, "symmetry_number": 12}, "HCOOH": {"spin": "singlet", "reacting_bonds": ["H–O 0.97 Å, order 0.95"], "dipole_D": 1.52, "symmetry_number": 1}, "Sn(HCOO)Cl3": {"spin": "singlet", "reacting_bonds": ["Sn–O 2.08 Å, order 0.62; summed over that group's 2 donor atoms, 1.04"], "charges_e": ["Sn +0.61"], "dipole_D": 2.78, "symmetry_number": 1}, "HCl": {"spin": "singlet", "reacting_bonds": ["H–Cl 1.28 Å, order 0.99"], "dipole_D": 1.26, "symmetry_number": 1}}, "reaction_enthalpy_at_298_K_kJ_mol": {"ωB97M-V": 29.7, "PW6B95-D3(BJ)": 33.7, "PBE0-D3(BJ)": 36.8, "r²SCAN-D4": 25.6, "CCSD(T)": 24.6, "range": "12.2 kJ/mol, 41% of their mean size", "signs": "agree"}, "of_which_zero_point_kJ_mol": -10.9, "reaction_entropy_at_298_K_J_mol_K": -10.6, "ωB97M-V_reaction_free_energy_at_1_bar_kJ_mol": {"100 °C": 33.9, "200 °C": 35.1, "300 °C": 36.1, "400 °C": 37.1}, "paths": [{"whole_spin": "singlet", "tries": 192, "path": "The lowest found. A lower one may exist.", "stages": [{"saddle_between": "the reactants' complex and the products' complex, by descents in DFT", "imaginary_mode_cm-1": "68i", "enthalpy_over_the_free_reactants_at_298_K_kJ_mol": {"ωB97M-V": 42.9, "PW6B95-D3(BJ)": 46.7, "PBE0-D3(BJ)": 42.8, "r²SCAN-D4": 34.4, "CCSD(T)": 43.9, "range": "12.3 kJ/mol, 29% of their mean size", "signs": "agree"}, "of_which_zero_point_kJ_mol": -6.1, "entropy_at_298_K_J_mol_K": -157.8, "parting": ["Sn–Cl 2.93 Å, order 0.32", "H–O 1.61 Å, order 0.12"], "forming": ["Sn–O 2.00 Å, order 0.69; summed over that group's 2 donor atoms, 0.72", "H–Cl 1.34 Å, order 0.83"], "charge_on_the_first_reactants_atoms_e": 0.06, "structure_Å": "Sn 0.00 0.00 0.00; Cl -0.91 1.49 1.46; Cl 2.22 0.06 0.57; Cl -0.49 -2.22 0.11; Cl -2.77 0.04 -0.95; O 0.29 0.73 -1.84; C -0.11 0.24 -2.99; H 0.44 0.67 -3.84; O -0.99 -0.59 -3.15; H -2.14 -0.44 -2.03"}]}], "rates": {"°C": [100, 200, 300, 400], "log10_rate_constant_cm3_per_molecule_and_s": {"ωB97M-V": [-20.7, -19.3, -18.3, -17.6], "PW6B95-D3(BJ)": [-21.3, -19.7, -18.7, -17.9], "PBE0-D3(BJ)": [-20.7, -19.3, -18.3, -17.6], "r²SCAN-D4": [-19.5, -18.4, -17.6, -17.0], "CCSD(T)": [-20.9, -19.4, -18.4, -17.7], "range": [1.8, 1.3, 1.1, 0.9]}, "ωB97M-V_log10_chance_per_collision": [-11.3, -9.9, -9.0, -8.3], "ωB97M-V_limited_at_300_°C_by": "a saddle", "ωB97M-V_tunnelling_factor_at_the_highest_saddle": [1.0, 1.0, 1.0, 1.0]}, "run_times": ["search over shapes, conformers and spins, with the learned potential OrbMol-v2, 4 runs (2 to 8 atoms): 10 to 38 s each on 4 vCPUs (AMD EPYC, Intel Xeon).", "ωB97X-D3(BJ) relaxations and vibrations, and single points in four functionals, in PySCF, 2 runs (5 to 8 atoms): 148 to 655 s each on 8 vCPUs (AMD EPYC, Intel Xeon).", "ωB97X-D3(BJ) relaxations and vibrations, and single points in four functionals, in PySCF, 2 runs (2 to 5 atoms): 8 to 63 s each on 4 vCPUs (AMD EPYC).", "search for a reaction's path, with the learned potential OrbMol-v2, 2 runs (10 atoms): 190 to 381 s each on 16 vCPUs (AMD EPYC).", "ωB97X-D3(BJ) saddle search and vibrations, and single points in four functionals, in PySCF (10 atoms): 3,095 s on 8 vCPUs (AMD EPYC).", "CCSD(T) in a triple-zeta basis, and MP2 in that and a quadruple-zeta one, in PySCF, 2 runs (8 to 10 atoms): 1,070 to 1,621 s each on 16 vCPUs (AMD EPYC, Intel Xeon).", "CCSD(T) in a triple-zeta basis, and MP2 in that and a quadruple-zeta one, in PySCF (5 atoms): 290 s on 8 vCPUs (AMD EPYC).", "CCSD(T) in a triple-zeta basis, and MP2 in that and a quadruple-zeta one, in PySCF, 2 runs (2 to 5 atoms): 4 to 26 s each on 4 vCPUs (AMD EPYC)."]}